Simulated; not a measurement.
{"title": "Diffusion of Mg through ε-TaN, as an interstitial", "series": ["Guests in ε-TaN, between the sites", "Mg in conducting nitrides, between the sites"], "method": "Plane-wave PAW DFT in our DFT code, in a neutral periodic cell of the ideal crystal, of fixed size, at 0 K, with no zero-point energy or spin–orbit coupling. The learned potential PET-OMat-S 1.0 proposed starting structures, and gives none of the values. r²SCAN relaxed them with quicker settings: a 2×2×2 k-mesh, a smearing of 0.2 eV, coarser grids, larger cores for a host's late metals, and plane waves that fade out around 390 eV. r²SCAN's energies are single points at those structures, on a 5×4×4 mesh (interpolated from a coarser one) with that cutoff at 510 eV and a search for lower electronic and magnetic states, and are extrapolated from a smearing of 0.1 eV to none. PBEsol, RPBE and optB86b-vdW gave single points on the coarse mesh, with spin only where r²SCAN has moments and with those structures stretched to each one's own lattice, and take r²SCAN's correction for the mesh. Tantalum has 13 valence electrons.", "search": "The potential found 13 forms and tried 79 paths between them. r²SCAN then made 23 relaxations, screened the saddles that could matter by single points, and made 20 climbing-image elastic bands, from bent starts. No saddle's vibrations were calculated. The search lets the guest push out a host atom that stays near, but adds no other defect to the ideal crystal. This is diffusion through the perfect lattice, while in a real film grain boundaries are often much faster.", "definitions": "The migration barrier is the highest saddle of the lowest path found on which the guest can travel without end, over the defect's lowest form. The highest saddle over the guest's own element is the solution energy plus the barrier. The guest comes from hexagonal close-packed Mg. A relaxation volume is by how much the defect would swell the crystal at a fixed shape (which the bulk modulus also assumes), and directions are on the conventional cell's three axes.", "known_errors": "Interstitials' barriers in compounds haven't been checked against measurements. In tests, a final mesh 1.6 times as dense moved 9 barriers by 0.01 eV on average (0.4% of their size, and 0.03 eV at most), and 21 vacancies' formation energies by 0.03 eV on average (1.4% of their size, and 0.13 eV at most). Cells of twice the size moved 14 barriers by 0.09 eV on average (3.0% of their size, and 0.39 eV at most), and 12 vacancies' formation energies by 0.07 eV on average (2.3% of their size, and 0.29 eV at most). VASP in our DFT code's place moved 7 barriers by 0.01 eV on average (0.3% of their size, and 0.02 eV at most), and 4 vacancies' formation energies by 0.01 eV on average (0.3% of their size, and 0.02 eV at most). The search can miss a lower path or form. Of 53 routes that a test searched again, twice as hard and with other potentials, 4 ended with a saddle or a resting form over 0.1 eV lower, and 2 with one that much higher, by up to 23% of the barrier. ", "host": {"name": "ε-TaN", "structure": "the hexagonal ε phase", "space_group": "P-62m (189)", "r²SCAN lattice constants, Å": [5.201, 5.201, 2.909], "r²SCAN bulk modulus, GPa": 324, "supercell": "270 sites, at least 14.55 Å from their images", "formation energy, eV per atom": {"r²SCAN": -1.35, "PBEsol": -1.34, "RPBE": -0.98, "optB86b-vdW": -1.34}, "r²SCAN mean Bader charges, e": {"Ta": 1.72, "N": -1.72}, "r²SCAN chemical potentials, in eV from the pure elements'": {"Ta-rich": {"Ta": 0.0, "N": -2.7}, "N-rich": {"Ta": -2.7, "N": 0.0}}}, "values": {"migration barrier, eV": {"r²SCAN": 0.77, "PBEsol": 0.73, "RPBE": 0.62, "optB86b-vdW": 0.83}, "solution energy, eV": {"r²SCAN": 9.91, "PBEsol": 9.59, "RPBE": 9.62, "optB86b-vdW": 9.32}, "highest saddle over the guest's own element, eV": {"r²SCAN": 10.67, "PBEsol": 10.32, "RPBE": 10.23, "optB86b-vdW": 10.15}, "directions": "That barrier is for travel along [0 0 1] or any equivalent.", "migration barrier in all three dimensions, eV": {"r²SCAN": 0.88, "PBEsol": 0.95, "RPBE": 0.66, "optB86b-vdW": 0.94}, "agreement": "r²SCAN, PBEsol, RPBE and optB86b-vdW put the migration barrier from 0.62 to 0.83 eV, a spread of 27% of r²SCAN's value."}, "rates": {"about": "Each is log₁₀ of a rate in s⁻¹, as ν exp(−E/kT) with that functional's energy. ν is 3.8 THz, the frequency in a sine-shaped well of the limiting hop's r²SCAN height, length and mass. That leaves out the entropy and the number of equivalent hops, which can add two or more decades, and an error of 0.1 eV is 0.75 decades at 400 °C.", "one interstitial's passages over the highest saddle": {"100 °C": {"r²SCAN": 2.2, "PBEsol": 2.7, "RPBE": 4.3, "optB86b-vdW": 1.3}, "400 °C": {"r²SCAN": 6.9, "PBEsol": 7.1, "RPBE": 8.0, "optB86b-vdW": 6.3}, "800 °C": {"r²SCAN": 9.0, "PBEsol": 9.2, "RPBE": 9.7, "optB86b-vdW": 8.7}}}, "the lowest form, in r²SCAN": {"form": "The guest lies off the sites, 0.93 Å from the nearest. Empty or shared sites: Ta (0.9 Å from the guest), Ta (3.8 Å from the guest). An atom of Ta (2.3 Å from the guest) lies off the sites, 2.2 Å from an atom of N. An atom of Ta (4.5 Å from the guest) lies off the sites, 2.01 Å from an atom of N.", "guest's nearest atoms' distances, Å": {"N": [2.05, 2.14, 2.14], "Ta": [2.29, 2.31]}, "guest's Bader charge, e": 1.58, "guest's Bader volume, Å³": 4.5, "guest's moment, μB": 0.0, "relaxation volume, Å³": 12.0, "atoms around the guest (x y z from it, Å)": "N -0.88 1.53 1.05; N -0.91 -1.69 0.95; N 1.92 -0.05 0.95; Ta 0.17 -0.28 2.26; Ta 0.03 -0.04 -2.31; N -0.99 1.72 -2.02; N 2.06 -0.04 -2.03; N -0.99 -1.81 -2.03; Ta -2.57 1.44 -0.52; Ta 0.03 2.95 -0.52; Ta -2.57 -1.53 -0.54; Ta 2.61 1.46 -0.54; Ta 2.61 -1.55 -0.55; Ta 0.04 -3.04 -0.55; N -3.13 -0.04 0.93; N 1.60 2.69 0.93; N 1.63 -2.82 0.89"}, "the highest saddle, in r²SCAN": {"on a hop in which": "the guest moves 1.22 Å and an atom of Ta moves 1.06 Å", "guest's nearest atoms' distances, Å": {"N": [2.03, 2.04, 2.43, 2.43], "Ta": [2.3, 2.3, 2.58, 2.58]}, "guest's Bader charge, e": 1.54, "guest's Bader volume, Å³": 4.5, "guest's moment, μB": 0.0, "relaxation volume, Å³": 14.0, "atoms around the guest (x y z from it, Å)": "N 1.54 0.54 -1.22; N -1.24 -1.06 -1.22; Ta -0.50 0.87 -2.06; Ta -0.41 0.71 2.14; N 1.62 0.56 1.72; N -1.29 -1.13 1.72; Ta 2.36 -1.01 0.27; Ta -0.30 -2.55 0.27; N 1.26 -2.19 -1.21; Ta -2.91 -0.89 0.27; Ta 2.23 2.07 0.27; N 1.27 -2.20 1.74; N -1.43 2.48 -1.22; N -1.41 2.44 1.79"}, "path": {"about": "Energies here are r²SCAN's with the quicker settings, over form A, which is the lowest with the final ones. These hops can be repeated without end, and each round advances the guest by 2.91 Å along [0 0 1] on average.", "forms": {"A": {"energy, eV": 0.0, "form": "The guest lies off the sites, 0.93 Å from the nearest. Empty or shared sites: Ta (0.9 Å from the guest), Ta (3.8 Å from the guest). An atom of Ta (2.3 Å from the guest) lies off the sites, 2.2 Å from an atom of N. An atom of Ta (4.5 Å from the guest) lies off the sites, 2.01 Å from an atom of N."}, "B": {"energy, eV": 0.26, "form": "The guest lies off the sites, 1.8 Å from the nearest."}, "C": {"energy, eV": 0.46, "form": "The guest lies off the sites, 1.23 Å from the nearest. Empty or shared site: Ta (1.2 Å from the guest). An atom of Ta (2.2 Å from the guest) lies off the sites, 1.96 Å from an atom of N."}}, "hops": [{"from": "A", "to": "B", "in which": "the guest moves 1.22 Å and an atom of Ta moves 1.06 Å", "top, eV": 0.72}, {"from": "B", "to": "A", "in which": "the guest moves 1.22 Å and an atom of Ta moves 1.06 Å", "top, eV": 0.72}, {"from": "A", "to": "C", "in which": "the guest moves 1.24 Å and an atom of Ta moves 1.06 Å", "top, eV": 0.73}, {"from": "C", "to": "C", "in which": "an atom of Ta moves 1.06 Å", "top, eV": 0.72}, {"from": "C", "to": "A", "in which": "the guest moves 1.24 Å and an atom of Ta moves 1.06 Å", "top, eV": 0.73}]}, "run_times": ["r²SCAN relaxation of the perfect supercell, in our DFT code (270 atoms): 568 s on 16 vCPUs (AMD EPYC).", "r²SCAN single points at the full cutoff, on the fine mesh with a search for lower electronic states, and on the coarse mesh, in our DFT code (270 atoms): 63 s on one H200.", "single points in PBEsol, RPBE, optB86b-vdW, in our DFT code (270 atoms): 1,193 s on 8 vCPUs (AMD EPYC).", "relaxations of a reference crystal or molecule in each functional, in our DFT code, 8 runs (1 to 6 atoms): 5 to 84 s each on 8 vCPUs (AMD EPYC, Intel Xeon).", "a search for forms and paths with the learned potential PET-OMat-S 1.0, which only proposes structures (271 atoms): 3,575 s on 8 vCPUs (AMD EPYC).", "a stretch of the search for the lowest path, which is many r²SCAN relaxations and elastic bands, in our DFT code (271 atoms): 1,853 s on one H100.", "r²SCAN single points at the full cutoff, on the fine mesh with a search for lower electronic states, and on the coarse mesh, in our DFT code, 8 runs (271 atoms): 77 to 163 s each on one H100.", "single points in PBEsol, RPBE, optB86b-vdW, in our DFT code (271 atoms): 231 s on one H100."]}